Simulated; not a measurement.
{"formula": "Hf3CoCu2Al3", "space_group": "P-62m", "property": "plasma frequency and Fermi velocity", "method": {"name": "r²SCAN", "program": "The DFT code and BoltzTraP2 26.3.1", "known_error": "In our tests on 28 metals, its plasma frequencies missed the measured ones by 13% in the median and were mostly too high, most of all in the magnets Fe and FeSn, at 1.7 and 2.6 times the measured."}, "notes": ["BoltzTraP2 interpolated the bands from 324 irreducible k-points. The sums over the Fermi surface are at 300 K, without spin–orbit coupling. The plasma frequency is Drude's, unscreened. All electrons are taken to have one mean free path λ, which isn't calculated. Correlations that make electrons heavier are left out."], "structure": {"cell": {"a": 6.402, "c": 4.002}, "sites": [["Hf", "3f", 0.4081, 0, 0], ["Co", "1a", 0, 0, 0], ["Cu", "2d", "1/3", "2/3", 0.5], ["Al", "3g", 0.7586, 0, 0.5]], "relaxed_in": "r²SCAN", "starting_structure": "a guess, made by putting other elements into another crystal's structure, and relaxing or resizing it with learned potentials"}, "values": {"plasma_frequency_eV": 3.04, "rms_fermi_velocity_1e5_m_per_s": 3.15, "resistivity_times_mean_free_path_1e-16_ohm_m2": 17.8, "lowest_plasma_frequency_eV": 2.61, "highest_plasma_frequency_eV": 3.74, "resistivity_times_mean_free_path_along_best_axis_1e-16_ohm_m2": 12.9, "resistivity_times_mean_free_path_along_worst_axis_1e-16_ohm_m2": 22.0}, "ground_state": {"method": "r²SCAN", "program": "dft", "energy_above_hull_meV_per_atom": 0, "magnetic_order": "none"}, "notes_on_the_results": {"notes": ["The plasma frequency is 2.61 eV in the ab plane and 3.74 along c, with a root mean square of 3.04. On their own k-mesh, these sums have 0.56 states per eV and atom at the Fermi level.", "The resistivity times λ is 22.0 × 10⁻¹⁶ Ω m² in the ab plane and 12.9 along c, with a harmonic mean of 17.8."]}, "run_times": {"this_property": ["r²SCAN single point with band energies, 2 runs (9 atoms, 360 k-points): 13 s (bands at 70 k-points) and 26 s (bands at 126 k-points) on 4 vCPUs (AMD EPYC).", "r²SCAN single point with band energies, 3 runs (9 atoms, 360 k-points): from 20 s (bands at 324 k-points) to 24 s (bands at 320 k-points) on 16 vCPUs (AMD EPYC), summing to 65 s.", "BoltzTraP2, band interpolation and Boltzmann transport, 3 runs (9 atoms, 6 bands): from 4 s (126 irreducible k-points) to 5 s (324 irreducible k-points) on 4 vCPUs (AMD EPYC), summing to 14 s.", "Together these used 21 vCPU-minutes."]}}